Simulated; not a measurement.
{"film": "amorphous In–Ga–Zn oxide (In:Ga:Zn = 2:1:2)", "defect": "one added Cl", "series": "Added Cl atoms in amorphous In–Ga–Zn oxide (In:Ga:Zn = 2:1:2), from site to site", "method": "Plane-wave PAW DFT in our DFT code, at the one k-point (¼, ¼, ¼) and at the film's own fixed lattice. r²SCAN found the structures, with the middle of a smooth cutoff at 330 eV in the searches and then at 540 eV. HSE06, DD-PBE0 and HISS are single points at those structures, at 510 eV. DD-PBE0 has 1/ε∞ = 0.265 of exact exchange, by the film's calculated ε∞, and HISS is a double range-separated hybrid. An even number of electrons was relaxed without spin, and then tested for a lower magnetic state in r²SCAN, but not in the hybrids. \"HSE06, relaxed\" is no single point, but has each structure converged again in HSE06. At each charge DFT relaxed starting structures about the site. Where a first round of those gave a form of the wanted sort, with an even number of electrons, a learned potential proposed more. The lowest form of that sort was taken, which needn't be the lowest in the cell. Where hops were searched, it then settled, step by step, into any lower minimum that it reaches with its charge kept, either over less than 0.2 eV or, if that minimum is no hop away, by a way no higher than its lowest hop. The film wasn't annealed about it. Only the ion Cl⁻ was searched, between the film's atoms or in the place of an O that it pushes out. The first starts lay within about 3.5 Å of the chosen O, and were followed wherever they relaxed to. A hop moves the defect by over 1.5 Å, or changes which anions are bonded to each other. It keeps its charge all the way, and in r²SCAN has a barrier back of at least 0.15 eV. Ways on which the charge leaves for a band weren't aimed at, and don't count. A move of under 2.5 Å counts only if the ion both loses a metal and gains one. Changing places with an O was hardly searched. A hop may only cross the void that it's in, and leaving that can take several times as much, so the lowest doesn't show how mobile it is. A hop's barrier is r²SCAN's highest saddle over the start, with no zero-point energy or correction for images. Where it has several, those within 0.1 eV of that one were tested too, and some lower ones, as where its prefactor is large. Its rate adds the waiting time over any of them that lengthens the wait by a quarter or more in some method. An untested one may still be the slowest. A rate is along that one way, and counts no time in any minimum but the start. A hop's end may fall further. A single hop may be undone, so these aren't the activation energies of diffusion. Climbing-image nudged elastic bands (NEBs) ran towards the likeliest neighbouring minima. A saddle was sought at each hump, and any that converged was relaxed down both sides, until saddles, or NEBs with no hump, joined the two ends, or a few rounds had run. The lowest hops found are given, with each sort of end in turn. Rates are from harmonic transition-state theory with quantum modes and no thermal expansion, times Skodje and Truhlar's tunnelling factor for a parabolic barrier. A prefactor is one saddle's rate divided by exp(−barrier/kT), so it includes the zero-point energy, which the barrier leaves out. Every method's rate has r²SCAN's prefactor, in which any other mode within 15 cm⁻¹ of zero counts as 15. The modes are the whole cell's, at the lower cutoff. Structures and charges are r²SCAN's. A way that was still unjoined after a few rounds of NEBs was dropped, unless those put it under every joined hop, in which case more were run. In, Ga and Zn count as bonded to O, F or N within 2.65, 2.35 and 2.5 Å, and to Cl within 0.35 more. Two anions are bonded within 2.1 Å, or 2.3 with Cl. A metal's count of O leaves out an added O₂. Its bond to O is broken or made if it passes that length by 0.15 Å on both sides.", "film's_making": "The film is modelled by 7 cubic, periodic and stoichiometric cells of 161 atoms, with no surface and no hydrogen of their own. A learned potential cooled each from a melt, at 10 K/ps from 1,900 to 700 K, at no pressure. 1 more of this film's cells was dropped for beginning to crystallise. r²SCAN relaxed the cells to zero pressure, though a cube keeps a shear stress of about 1 GPa, and aged them: it put a vacancy (neutral, and +2) or a proton at each O, or a hydride beside each metal atom, relaxed, undid that and relaxed again, and kept any form that was over 0.04 eV lower with no O–O or metal–metal bond. A wider search can still find lower ones. A sputtered or ALD film isn't made so, and its structure may differ.", "known_errors": "At 14 sites of seven such defects in two compositions, r²SCAN's search was repeated with about twice the starts and paths. Two, of F and Cl in an O's place, found lower starts and hadn't ended. Of the others' 14 lowest barriers, eight stayed within 0.05 eV, and six fell, by 3 to 23%, so a lower hop is often missed. Converged again in cells four times as large, in r²SCAN at the lower cutoff, 13 barriers moved by 0.06 eV (root mean square; 4% of their mean), and one of them by about 20%. Another, which moves 26 atoms, didn't converge there. At the same structures, 94 r²SCAN barriers, none of them O₂'s, differed in VASP by 0.05 eV (root mean square; 4% of their mean), and the oxide ion's by 9%. Against the RPA at the same structures, 131 barriers of F, Cl, N₂ and the oxide ion differed by 8% in r²SCAN, 4% in HSE06, 5% in DD-PBE0 and 14% in HISS (root mean squares, over their mean of 1.3 eV). These defects' prefactors weren't tested, and nor was the harmonic approximation.", "lab_check": "We know of no measured barrier or rate that is surely this defect's, so these values are unchecked.", "cell": {"atoms": "In28 Ga14 Zn28 O91", "side_Å": 12.74, "film's_density_g/cm³": 6.03}, "site": "cell 1, site 81, an O that was chosen at random, apart from its cell's others", "charges": [{"charge": "−1", "start": {"it_is": "a chloride ion", "its_anions": [{"atom": "Cl", "its_metals_(and_how_many_O_each_has)": "Zn at 2.45 Å (4 O), In at 2.58 Å (5 O), Zn at 2.63 Å (4 O), In at 2.76 Å (5 O)", "Bader_charge_e": -0.7}]}, "search": "21 relaxations at neighbouring places, 30 NEBs and 17 saddles, some of which may be the same", "hops": [{"hop": "Cl moves to another place", "its_move_Å": 2.39, "its_metals": {"kept": "In2Zn", "lost": "Zn", "gained": "In"}, "saddles_on_the_way": 2, "film's_change": {"furthest_move": "Cl by 2.39 Å", "move_over_0.5_Å": "1 Cl, 7 O, 1 Zn and 1 In", "bonds_broken": "3 In–O, 1 Ga–O and 4 Zn–O", "bonds_made": "3 In–O, 1 Ga–O and 5 Zn–O"}, "saddle": {"its_unstable_mode_moves_most": "Cl", "its_anions": [{"atom": "Cl", "its_metals_(and_how_many_O_each_has)": "Zn at 2.27 Å (4 O), In at 2.51 Å (4 O), In at 2.66 Å (5 O), In at 2.92 Å (4 O)", "Bader_charge_e": -0.65}], "atoms_within_3.5_Å_of_the_moving_Cl_xyz": "Cl 0.00 0.00 0.00; Zn 0.99 1.92 0.67; In -0.93 0.63 -2.25; In 1.50 -1.53 1.58; O -0.98 -1.91 1.66; O -0.20 2.38 -1.34; O 1.65 0.50 2.15; O -1.63 -1.36 -1.85; Zn -1.71 -2.29 -0.12; In -2.22 -0.25 1.87; O 1.48 -2.58 -0.43; O 2.25 2.54 -0.63; O -3.46 0.44 0.23", "imaginary_wavenumber_cm⁻¹": 59}, "end": {"it_is": "a chloride ion", "its_anions": [{"atom": "Cl", "its_metals_(and_how_many_O_each_has)": "Zn at 2.30 Å (3 O), In at 2.54 Å (4 O), In at 2.54 Å (4 O), In at 2.98 Å (5 O)", "Bader_charge_e": -0.65}]}, "end_over_the_start_eV": {"r²SCAN": 1.14, "HSE06": 1.21, "DD-PBE0": 1.23, "HISS": 1.34, "HSE06, relaxed": 1.21}, "barrier_eV": {"r²SCAN": 1.33, "HSE06": 1.38, "DD-PBE0": 1.4, "HISS": 1.54, "HSE06, relaxed": 1.37}, "barrier's_range_across_methods": {"eV": 0.21, "percent_of_their_mean": 15}, "zero-point_change_eV": -0.06, "rates": {"100 °C": {"prefactor_THz": 1200.0, "log10_of_the_rate_per_second": {"r²SCAN": -2.9, "HSE06": -3.5, "DD-PBE0": -3.8, "HISS": -5.8, "HSE06, relaxed": -3.5}, "range_in_decades": 2.9}, "250 °C": {"prefactor_THz": 1100.0, "log10_of_the_rate_per_second": {"r²SCAN": 2.2, "HSE06": 1.7, "DD-PBE0": 1.6, "HISS": 0.2, "HSE06, relaxed": 1.8}, "range_in_decades": 2.0}, "400 °C": {"prefactor_THz": 1000.0, "log10_of_the_rate_per_second": {"r²SCAN": 5.0, "HSE06": 4.7, "DD-PBE0": 4.5, "HISS": 3.5, "HSE06, relaxed": 4.7}, "range_in_decades": 1.6}}, "notes": ["Its prefactor is unusually large, as the modes are much softer at the saddle. The harmonic rate may be too high, or another of its saddles may limit it."]}, {"hop": "Cl moves to another place", "its_move_Å": 3.32, "its_metals": {"kept": "InZn", "lost": "InZn", "gained": "GaZn"}, "saddles_on_the_way": 2, "film's_change": {"furthest_move": "Cl by 3.32 Å", "move_over_0.5_Å": "1 Cl, 9 O, 5 Zn and 1 In", "bonds_broken": "4 In–O and 8 Zn–O", "bonds_made": "4 In–O, 1 Ga–O and 6 Zn–O"}, "saddle": {"its_unstable_mode_moves_most": "Cl", "its_anions": [{"atom": "Cl", "its_metals_(and_how_many_O_each_has)": "Zn at 2.37 Å (3 O), Ga at 2.39 Å (4 O), In at 2.48 Å (4 O), Zn at 2.80 Å (3 O)", "Bader_charge_e": -0.64}], "atoms_within_3.5_Å_of_the_moving_Cl_xyz": "Cl 0.00 0.00 0.00; Zn -0.35 -0.36 2.32; Ga 1.23 1.59 -1.29; In -1.52 -1.86 -0.62; O 1.95 1.70 0.48; O -1.67 -1.45 1.44; Zn -1.94 2.01 0.15; O -0.33 1.58 -2.32; O -0.49 -1.77 -2.43; O 3.10 -1.15 -0.10; O 2.19 0.43 -2.46; Zn 0.72 2.62 2.01; O -0.57 3.33 0.40; O -0.34 1.34 3.13; Ga 3.35 0.48 0.76", "imaginary_wavenumber_cm⁻¹": 74}, "end": {"it_is": "a chloride ion", "its_anions": [{"atom": "Cl", "its_metals_(and_how_many_O_each_has)": "Zn at 2.29 Å (3 O), In at 2.53 Å (4 O), Zn at 2.54 Å (4 O), Ga at 2.64 Å (4 O)", "Bader_charge_e": -0.67}]}, "end_over_the_start_eV": {"r²SCAN": 1.07, "HSE06": 1.14, "DD-PBE0": 1.16, "HISS": 1.21, "HSE06, relaxed": 1.13}, "barrier_eV": {"r²SCAN": 1.71, "HSE06": 1.82, "DD-PBE0": 1.84, "HISS": 2.0, "HSE06, relaxed": 1.83}, "barrier's_range_across_methods": {"eV": 0.28, "percent_of_their_mean": 15}, "zero-point_change_eV": -0.06, "rates": {"100 °C": {"prefactor_THz": 1100.0, "log10_of_the_rate_per_second": {"r²SCAN": -8.1, "HSE06": -9.5, "DD-PBE0": -9.8, "HISS": -11.9, "HSE06, relaxed": -9.6}, "range_in_decades": 3.8}, "250 °C": {"prefactor_THz": 910.0, "log10_of_the_rate_per_second": {"r²SCAN": -1.5, "HSE06": -2.5, "DD-PBE0": -2.8, "HISS": -4.3, "HSE06, relaxed": -2.6}, "range_in_decades": 2.7}, "400 °C": {"prefactor_THz": 850.0, "log10_of_the_rate_per_second": {"r²SCAN": 2.1, "HSE06": 1.3, "DD-PBE0": 1.2, "HISS": 0.0, "HSE06, relaxed": 1.3}, "range_in_decades": 2.1}}, "notes": ["Much of the cell rearranges on the way, so its barrier and prefactor may depend strongly on the cell's size."]}], "barriers_of_the_other_hops_that_were_found,_in_r²SCAN_at_the_lower_cutoff_eV": [1.74, 3.12], "notes": ["r²SCAN's search also met a minimum 0.44 eV under the start, with the defect 5.3 Å away and 5 of the atoms moved by over 0.5 Å."]}], "note_on_the_runs": "A run of rough relaxations has up to four, with the time of all and the steps of the longest.", "run_times": ["rough r²SCAN relaxations of a search, in our DFT code, 6 runs (162 atoms): 308 to 729 s each on 4 vCPUs (AMD EPYC, Intel Xeon).", "rough r²SCAN bands, with their saddles and descents, in our DFT code, 30 runs (162 atoms): 167 to 5,340 s each on 4 vCPUs (AMD EPYC, Intel Xeon).", "r²SCAN saddle search and single point, in our DFT code, 2 runs (162 atoms): 174 to 265 s each on 8 vCPUs (AMD EPYC, Intel Xeon).", "single points in HSE06, DD-PBE0, HISS, with the search for lower states, in our DFT code, 4 runs (162 atoms): 48 to 55 s each on one H100.", "HSE06 saddle search and single point, in our DFT code, 2 runs (162 atoms): 30 to 32 s each on one H100.", "r²SCAN relaxation and single point, in our DFT code, 2 runs (162 atoms): 222 to 431 s each on 8 vCPUs (Intel Xeon).", "HSE06 relaxation and single point, in our DFT code, 2 runs (162 atoms): 26 to 27 s each on one H100.", "the whole cell's rough r²SCAN force constants, by finite differences, in our DFT code, 3 runs (162 atoms): 174 to 228 s each on one H100."]}